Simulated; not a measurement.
{"material": "Fd-3m MgAl₂O₄(100) on I-42d AgGaS₂(101)", "family": "junctions of semiconductors and insulators", "design": {"substrate": "AgGaS2", "film": "MgAl2O4", "fit": 1}, "method": "One abrupt interface between two stoichiometric slabs in vacuum, at 0 K, with the film strained to the substrate. Indices are on the axes of each space group's standard setting. Each crystal was relaxed beforehand in r²SCAN+rVV10 in VASP. The learned potential PET-MAD ranked its faces and endings, and with D3 chose the arrangement, and but for magnetic metals and some other magnets set the film's thinning and inner displacements and each slab's far face, which DFT holds as they are. r²SCAN+rVV10 in our DFT code (PAW, 480 eV, dipole correction) relaxed up to 6 Å on each side of the interface, and the same atoms of each slab alone, for up to three pairs of endings. The values are those of the pair with the highest work of separation less the cost of its two cuts, which is the potential's less what the bare slabs gain in DFT. That pair's bare film is then compared, by its shape, with a table, made once beforehand, of the substrates that this library's calculations relaxed for the same cut of its face. Here the most like of them lies clearly above the lowest in a cell that tiles this one, of those with no more paired anions. So the film is also started from that lowest slab, strained to fit, and relaxed and run in the same way as the search's. It ends 0.58 J/m² lower, so the work of separation, the film's bare levels and the dipole are that film's. The field that carries the film's band edges to the interface in the joined cell is still fitted with the search's own film. Band edges are those of the unstrained bulk crystals in HSE06, plus any spin–orbit shift, lined up by the atoms' potentials in each slab's middle, and followed to the interface along any field there. The spin–orbit shifts of AgGaS₂ are from r²SCAN in VASP.", "check_against_measurements": {"summary": "The valence offsets were compared with published measurements on 103 pairs, whatever face was measured, and the conduction offsets on 40, many of them derived from measured gaps. They were 0.91 and 0.93 eV off (root mean square). Half of the valence offsets were within 0.38 eV, but 19 missed by over 1 eV, and the worst by 3.9 eV. Sorted afterwards, those with a face that is said to be made neutral by a partly filled plane, or with a warning of a field, did no better than predicting no change, and those with a gap of over 6 eV were about 1.2 eV off. The work and the dipole are unchecked. About a fifth of the library was added after this comparison: most of its magnets, ordered alloys and semimetals, every crystal of over 24 atoms, and those with Pr, Nd or a noble gas.", "properties": {"valence offset": {"bar": "missed, with a mean error in a change of 0.92 eV, against a bar of 0.35 and 1.76 for predicting no change", "least_change_taken_as_resolved": "0.95 eV"}, "conduction offset": {"bar": "missed, with a mean error in a change of 0.70 eV, against a bar of 0.35 and 1.42 for predicting no change", "least_change_taken_as_resolved": "0.95 eV"}}}, "known_limit": "Our DFT code often warns that a k-mesh, which is shifted off Γ, lacks the crystal's symmetry. For 107 bulk crystals with that warning, the HSE06 gaps were within 0.1 eV of VASP's. Its effect on the slabs is untested.", "warnings": ["Nothing tests how far the two crystals would react in time, or whether this interface could be grown. Other faces, endings or oxygen contents can give very different values."], "caution": "Some of these results are doubtful; see the notes after them.", "substrate": {"formula": "AgGaS2", "space_group": "I-42d", "lattice_lengths_A": [5.735, 5.735, 10.313], "face": "(101)", "cells_in_the_ending": 1, "outer_planes_before_relaxing": "S, Ga at 0.4 Å, S at 1.1 Å, Ga at 1.7 Å", "on_the_relaxed_bare_face": "each element's outermost atom lies at a depth of 0.0 Å for S, 1.0 Å for Ga and 2.8 Å for Ag", "hse06_gap_eV": 2.27, "r2scan_rvv10_gap_without_spin_orbit_coupling_eV": 1.56, "spin_orbit_coupling_included": true, "bare_ionisation_energy_eV": 6.58, "bare_electron_affinity_eV": 4.31}, "film": {"formula": "MgAl2O4", "space_group": "Fd-3m", "lattice_lengths_A": [8.062, 8.062, 8.062], "face": "(100)", "cells_in_the_ending": 1, "outer_planes_before_relaxing": "AlO₂, Mg at 1.1 Å, Al₂O₄ at 2.1 Å (the cut goes through a plane of Al₂O₄, and leaves it partly filled, with AlO₂)", "on_the_relaxed_bare_face": "each element's outermost atom lies at a depth of 0.0 Å for O, 1.0 Å for Al and 1.2 Å for Mg", "note": "The lattice lengths are the unstrained crystal's, and the bare levels the strained film's.", "hse06_gap_eV": 7.27, "r2scan_rvv10_gap_without_spin_orbit_coupling_eV": 6.22, "spin_orbit_coupling_included": false, "bare_ionisation_energy_eV": 8.97, "bare_electron_affinity_eV": 1.7}, "fit": "2 cells of MgAl₂O₄(100) on 2 of AgGaS₂(101), with [011] along [010], in 67.7 Å² and 206 atoms; the film is strained by +3.5% and +0.6% in the plane and −2.3% along its normal", "values": {"valence_offset_eV": null, "conduction_offset_eV": null, "work_of_separation_J_per_m2": null, "shortest_distance_across_A": null, "interface_dipole_eV": null, "alignment": null}, "standard_errors": {}, "definitions": {"valence_offset_eV": "The film's valence edge less the substrate's.", "conduction_offset_eV": "The film's conduction edge less the substrate's.", "work_of_separation_J_per_m2": "The energy to part the interface into two relaxed slabs, with the film still strained.", "shortest_distance_across_A": "The shortest distance between an atom of the substrate and one of the film.", "interface_dipole_eV": "How far joining raises the film's levels against the substrate's, from where a common vacuum level puts them."}, "search": ["AgGaS₂ ends, before relaxing and in one cell of its face, in S, Ga at 0.4 Å, S at 1.1 Å, Ga at 1.7 Å", "MgAl₂O₄ ends, before relaxing and in one cell of its face, in AlO₂, Mg at 1.1 Å, Al₂O₄ at 2.1 Å (the cut goes through a plane of Al₂O₄, and leaves it partly filled, with AlO₂)"], "other_endings": null, "bonding": null, "structure": {"cell_A": [[5.735, 0.0, 0.0], [0.0, 11.8, 0.0], [0.0, 0.0, 57.6]], "symbols": "Ag S Ag S Ga S Ga S Ag S Ag S Ga S Ga S Ag S Ag S Ga S Ga S Ag S Ag S Ga S Ga S Ag S Ag S Ga S Ga S Ag S Ag S Ga S Ga S Ag S Ag S Ga S Ga S Ag S Ag S Ga S Ga S Ag S Ag S Ga S Ga S Ag S Ag S Ga S Ga S O Al O Mg O O Al Al O O Mg O O Al Al O O Mg O O Al Al O O Mg O O Al Al O O Mg O O Al Al O O Mg O O Al Al O O Mg O O Al Al O O Mg O O Al Al O O Mg O Al O O Al O Mg O O Al Al O O Mg O O Al Al O O Mg O O Al Al O O Mg O O Al Al O O Mg O O Al Al O O Mg O O Al Al O O Mg O O Al Al O O Mg O O Al Al O O Mg O Al O", "substrate_atoms": 80, "positions_from_the_learned_potential_A": [[2.69, 4.28, 7.68], [0.87, 5.69, 7.22], [5.45, 1.11, 8.46], [4.42, 3.37, 8.99], [0.08, 5.21, 9.25], [1.68, 1.09, 9.98], [2.86, 2.94, 10.63], [1.43, 4.65, 11.05], [0.02, 0.66, 11.86], [4.08, 2.48, 12.5], [5.73, 4.3, 13.12], [1.43, 0.33, 13.94], [2.87, 2.05, 14.38], [1.65, 3.87, 15.0], [2.87, 5.69, 15.63], [4.3, 1.51, 16.07], [5.73, 3.44, 16.88], [4.08, 5.26, 17.51], [2.87, 1.19, 18.14], [1.43, 3.12, 18.95], [2.87, 4.83, 19.39], [4.52, 0.76, 20.02], [5.73, 2.58, 20.64], [4.3, 4.3, 21.08], [2.87, 0.33, 21.9], [1.22, 2.15, 22.52], [2.87, 3.97, 23.15], [4.3, 0.0, 23.96], [5.73, 1.72, 24.4], [4.52, 3.54, 25.03], [5.73, 5.37, 25.65], [1.37, 1.14, 26.14], [2.9, 2.98, 26.91], [1.16, 4.82, 27.54], [5.65, 0.96, 28.41], [4.05, 2.93, 29.21], [5.42, 4.7, 29.26], [1.78, 0.43, 29.99], [3.08, 3.32, 31.22], [0.85, 4.15, 31.24], [5.55, 10.18, 7.68], [3.74, 11.59, 7.22], [2.59, 7.01, 8.46], [1.55, 9.27, 8.99], [2.95, 11.11, 9.25], [4.55, 6.99, 9.98], [5.73, 8.84, 10.63], [4.29, 10.55, 11.05], [2.89, 6.56, 11.86], [1.22, 8.38, 12.5], [2.87, 10.2, 13.12], [4.3, 6.23, 13.94], [5.73, 7.95, 14.38], [4.52, 9.77, 15.0], [5.73, 11.59, 15.63], [1.43, 7.41, 16.07], [2.87, 9.34, 16.88], [1.22, 11.16, 17.51], [5.73, 7.09, 18.14], [4.3, 9.02, 18.95], [5.73, 10.73, 19.39], [1.65, 6.66, 20.02], [2.87, 8.48, 20.64], [1.43, 10.2, 21.08], [5.73, 6.23, 21.9], [4.08, 8.05, 22.52], [5.73, 9.87, 23.15], [1.43, 5.9, 23.96], [2.87, 7.62, 24.4], [1.65, 9.44, 25.03], [2.87, 11.27, 25.65], [4.37, 7.14, 26.04], [5.67, 9.15, 26.88], [4.12, 10.95, 27.54], [2.77, 6.67, 27.88], [1.63, 8.73, 28.74], [3.02, 10.39, 29.5], [4.35, 6.53, 29.87], [0.15, 8.11, 30.3], [4.67, 9.86, 31.05], [2.08, 3.65, 50.38], [3.39, 4.45, 49.78], [4.98, 5.03, 49.89], [0.58, 3.58, 49.26], [3.45, 1.45, 48.16], [3.27, 4.88, 48.04], [4.88, 0.24, 48.13], [2.01, 0.38, 47.81], [0.64, 4.96, 47.84], [0.56, 1.61, 48.07], [3.35, 3.12, 47.07], [1.78, 0.39, 46.02], [5.0, 0.32, 46.15], [0.47, 1.82, 46.05], [0.51, 4.74, 46.02], [4.96, 3.26, 45.98], [1.76, 3.25, 45.95], [3.42, 0.31, 45.0], [0.49, 4.55, 44.15], [0.49, 1.98, 44.15], [1.93, 3.27, 44.06], [4.79, 3.27, 44.06], [3.36, 1.98, 43.98], [3.36, 4.55, 43.98], [0.49, 0.31, 43.11], [4.62, 3.27, 42.17], [2.1, 3.27, 42.17], [3.36, 4.74, 42.09], [3.36, 1.79, 42.1], [2.1, 0.32, 42.02], [4.62, 0.31, 42.02], [0.49, 3.26, 41.08], [3.36, 1.6, 40.21], [3.36, 4.93, 40.21], [4.79, 0.32, 40.13], [1.93, 0.32, 40.13], [0.49, 4.93, 40.04], [0.49, 1.6, 40.04], [3.36, 3.26, 39.17], [1.76, 0.32, 38.23], [4.96, 0.32, 38.23], [0.49, 1.79, 38.16], [0.49, 4.74, 38.16], [4.96, 3.27, 38.08], [1.76, 3.26, 38.08], [3.34, 0.29, 37.08], [0.5, 4.57, 36.28], [0.44, 1.97, 36.25], [1.92, 3.31, 36.19], [4.78, 3.27, 36.21], [3.28, 2.0, 36.08], [3.39, 4.56, 36.12], [0.18, 0.34, 35.1], [4.64, 3.24, 34.29], [2.11, 3.44, 34.32], [3.48, 4.76, 34.17], [3.27, 1.9, 34.18], [1.26, 1.07, 33.63], [4.11, 0.25, 34.25], [0.53, 2.86, 33.38], [3.36, 4.84, 32.28], [2.08, 0.45, 32.19], [3.26, 1.85, 32.3], [2.08, 9.55, 50.38], [3.39, 10.35, 49.78], [4.98, 10.93, 49.89], [0.58, 9.48, 49.26], [3.45, 7.35, 48.16], [3.27, 10.78, 48.04], [4.88, 6.14, 48.13], [2.01, 6.28, 47.81], [0.64, 10.86, 47.84], [0.56, 7.51, 48.07], [3.35, 9.02, 47.07], [1.78, 6.29, 46.02], [5.0, 6.22, 46.15], [0.47, 7.72, 46.05], [0.51, 10.64, 46.02], [4.96, 9.16, 45.98], [1.76, 9.16, 45.95], [3.42, 6.21, 45.0], [0.49, 10.45, 44.15], [0.49, 7.88, 44.15], [1.93, 9.17, 44.06], [4.79, 9.17, 44.06], [3.36, 7.88, 43.98], [3.36, 10.45, 43.98], [0.49, 6.21, 43.11], [4.62, 9.17, 42.17], [2.1, 9.17, 42.17], [3.36, 10.64, 42.09], [3.36, 7.69, 42.1], [2.1, 6.22, 42.02], [4.62, 6.21, 42.02], [0.49, 9.17, 41.08], [3.36, 7.5, 40.21], [3.36, 10.83, 40.21], [4.79, 6.22, 40.13], [1.93, 6.22, 40.13], [0.49, 10.83, 40.04], [0.49, 7.5, 40.04], [3.36, 9.16, 39.17], [1.76, 6.22, 38.23], [4.96, 6.22, 38.23], [0.49, 7.69, 38.16], [0.49, 10.64, 38.16], [4.96, 9.17, 38.08], [1.76, 9.16, 38.08], [3.38, 6.16, 37.19], [0.49, 10.47, 36.21], [0.51, 7.86, 36.3], [1.94, 9.11, 36.22], [4.83, 9.16, 36.2], [3.44, 7.84, 36.23], [3.33, 10.37, 36.07], [0.53, 6.22, 35.2], [4.7, 9.08, 34.22], [2.15, 8.86, 34.39], [3.37, 10.39, 34.13], [3.47, 7.57, 34.43], [2.14, 6.22, 34.01], [4.61, 6.22, 34.24], [0.79, 9.16, 33.01], [2.24, 10.62, 32.74], [1.93, 6.0, 32.23], [1.17, 7.52, 31.81]], "relaxed_positions_A": [[2.69, 4.28, 7.68], [0.87, 5.69, 7.22], [5.45, 1.11, 8.46], [4.42, 3.37, 8.99], [0.08, 5.21, 9.25], [1.68, 1.09, 9.98], [2.86, 2.94, 10.63], [1.43, 4.65, 11.05], [0.02, 0.66, 11.86], [4.08, 2.48, 12.5], [5.73, 4.3, 13.12], [1.43, 0.33, 13.94], [2.87, 2.05, 14.38], [1.65, 3.87, 15.0], [2.87, 5.69, 15.63], [4.3, 1.51, 16.07], [5.73, 3.44, 16.88], [4.08, 5.26, 17.51], [2.87, 1.19, 18.14], [1.43, 3.12, 18.95], [2.87, 4.83, 19.39], [4.52, 0.76, 20.02], [5.73, 2.58, 20.64], [4.3, 4.3, 21.08], [2.87, 0.33, 21.9], [1.22, 2.15, 22.52], [2.87, 3.97, 23.15], [4.3, 0.0, 23.96], [5.73, 1.72, 24.4], [4.52, 3.54, 25.03], [5.73, 5.37, 25.65], [1.36, 1.13, 26.14], [2.92, 2.96, 26.89], [1.15, 4.8, 27.54], [5.64, 0.98, 28.42], [4.04, 2.92, 29.2], [5.42, 4.7, 29.25], [1.77, 0.42, 30.0], [3.09, 3.33, 31.22], [0.86, 4.15, 31.23], [5.55, 10.18, 7.68], [3.74, 11.59, 7.22], [2.59, 7.01, 8.46], [1.55, 9.27, 8.99], [2.95, 11.11, 9.25], [4.55, 6.99, 9.98], [5.73, 8.84, 10.63], [4.29, 10.55, 11.05], [2.89, 6.56, 11.86], [1.22, 8.38, 12.5], [2.87, 10.2, 13.12], [4.3, 6.23, 13.94], [5.73, 7.95, 14.38], [4.52, 9.77, 15.0], [5.73, 11.59, 15.63], [1.43, 7.41, 16.07], [2.87, 9.34, 16.88], [1.22, 11.16, 17.51], [5.73, 7.09, 18.14], [4.3, 9.02, 18.95], [5.73, 10.73, 19.39], [1.65, 6.66, 20.02], [2.87, 8.48, 20.64], [1.43, 10.2, 21.08], [5.73, 6.23, 21.9], [4.08, 8.05, 22.52], [5.73, 9.87, 23.15], [1.43, 5.9, 23.96], [2.87, 7.62, 24.4], [1.65, 9.44, 25.03], [2.87, 11.27, 25.65], [4.36, 7.13, 26.04], [5.67, 9.15, 26.88], [4.11, 10.96, 27.54], [2.77, 6.64, 27.9], [1.63, 8.72, 28.73], [3.01, 10.38, 29.49], [4.35, 6.53, 29.88], [0.17, 8.1, 30.3], [4.68, 9.86, 31.03], [2.08, 3.65, 50.4], [3.39, 4.45, 49.8], [4.98, 5.03, 49.9], [0.59, 3.58, 49.27], [3.45, 1.45, 48.18], [3.27, 4.88, 48.06], [4.89, 0.24, 48.14], [2.01, 0.38, 47.82], [0.64, 4.96, 47.85], [0.56, 1.61, 48.08], [3.35, 3.12, 47.08], [1.78, 0.39, 46.03], [5.0, 0.32, 46.16], [0.47, 1.82, 46.07], [0.51, 4.74, 46.03], [4.96, 3.26, 45.99], [1.76, 3.26, 45.96], [3.42, 0.32, 45.02], [0.49, 4.55, 44.16], [0.49, 1.98, 44.16], [1.93, 3.27, 44.08], [4.79, 3.27, 44.08], [3.36, 1.98, 44.0], [3.36, 4.55, 44.0], [0.49, 0.32, 43.13], [4.62, 3.27, 42.18], [2.1, 3.27, 42.18], [3.36, 4.74, 42.11], [3.36, 1.79, 42.11], [2.1, 0.32, 42.04], [4.62, 0.32, 42.04], [0.49, 3.27, 41.09], [3.36, 1.6, 40.23], [3.36, 4.93, 40.22], [4.79, 0.32, 40.14], [1.93, 0.32, 40.14], [0.49, 4.93, 40.06], [0.49, 1.6, 40.06], [3.36, 3.27, 39.19], [1.76, 0.32, 38.25], [4.96, 0.32, 38.25], [0.49, 1.79, 38.17], [0.49, 4.74, 38.17], [4.96, 3.27, 38.1], [1.76, 3.27, 38.1], [3.34, 0.29, 37.09], [0.5, 4.57, 36.29], [0.45, 1.97, 36.26], [1.92, 3.31, 36.2], [4.78, 3.27, 36.22], [3.28, 2.0, 36.09], [3.39, 4.56, 36.13], [0.18, 0.34, 35.1], [4.64, 3.24, 34.3], [2.11, 3.44, 34.32], [3.48, 4.76, 34.18], [3.27, 1.9, 34.18], [1.27, 1.08, 33.63], [4.1, 0.25, 34.25], [0.53, 2.86, 33.37], [3.35, 4.84, 32.29], [2.11, 0.44, 32.2], [3.27, 1.86, 32.3], [2.08, 9.55, 50.4], [3.39, 10.35, 49.8], [4.98, 10.93, 49.9], [0.59, 9.48, 49.27], [3.45, 7.35, 48.18], [3.27, 10.78, 48.06], [4.89, 6.14, 48.14], [2.01, 6.28, 47.82], [0.64, 10.86, 47.85], [0.56, 7.51, 48.08], [3.35, 9.02, 47.08], [1.78, 6.29, 46.03], [5.0, 6.22, 46.16], [0.47, 7.72, 46.07], [0.51, 10.64, 46.03], [4.96, 9.16, 45.99], [1.76, 9.16, 45.96], [3.42, 6.22, 45.02], [0.49, 10.45, 44.16], [0.49, 7.88, 44.16], [1.93, 9.17, 44.08], [4.79, 9.17, 44.08], [3.36, 7.88, 44.0], [3.36, 10.45, 44.0], [0.49, 6.22, 43.13], [4.62, 9.17, 42.18], [2.1, 9.17, 42.18], [3.36, 10.64, 42.11], [3.36, 7.69, 42.11], [2.1, 6.22, 42.04], [4.62, 6.22, 42.04], [0.49, 9.17, 41.09], [3.36, 7.5, 40.23], [3.36, 10.83, 40.22], [4.79, 6.22, 40.14], [1.93, 6.22, 40.14], [0.49, 10.83, 40.06], [0.49, 7.5, 40.06], [3.36, 9.17, 39.19], [1.76, 6.22, 38.25], [4.96, 6.22, 38.25], [0.49, 7.69, 38.17], [0.49, 10.64, 38.17], [4.96, 9.17, 38.1], [1.76, 9.17, 38.1], [3.38, 6.16, 37.2], [0.49, 10.47, 36.22], [0.51, 7.86, 36.31], [1.94, 9.11, 36.23], [4.83, 9.15, 36.21], [3.43, 7.84, 36.24], [3.33, 10.37, 36.08], [0.53, 6.22, 35.2], [4.71, 9.08, 34.23], [2.15, 8.86, 34.4], [3.37, 10.38, 34.13], [3.47, 7.57, 34.44], [2.14, 6.22, 34.01], [4.61, 6.22, 34.25], [0.8, 9.15, 33.01], [2.25, 10.61, 32.74], [1.94, 5.99, 32.23], [1.19, 7.52, 31.8]], "largest_force_eV_per_A": 0.026}, "notes_on_the_results": {"warnings": ["MgAl₂O₄'s bare levels, and so the dipole, are those of its partly filled plane, and may be far from a real surface's. So may the line-up, where the crystals hardly bond.", "The joined cell has rearranged, moving an atom of Ga in AgGaS₂ by 1.2 Å and an atom of O in MgAl₂O₄ by 2.8 Å, and another search could end elsewhere.", "Alone, the slab of MgAl₂O₄ has rearranged, moving an atom of O by 2.9 Å. Its bare levels are that slab's, and the work is measured against it.", "The joined cell is the search's own, and wasn't started again from the lower bare film, so it may not be the lowest. A lower one would have a higher work, and could have another line-up and dipole.", "The comparison with measurements had each search's own bare slabs and joined cell, so it doesn't test a work that is found this way."], "why_null": "Values of valence_offset_eV, conduction_offset_eV, work_of_separation_J_per_m2, shortest_distance_across_A, interface_dipole_eV, alignment, other_endings and bonding that aren't known to be sound are left out."}, "run_times": ["structure search with the learned potential PET-MAD and D3 (206 atoms): 927 s on 16 vCPUs (AMD EPYC).", "r²SCAN+rVV10 potentials and edges of a bulk crystal in our DFT code, 2 runs (8 to 14 atoms): 4 to 6 s each on 16 vCPUs (AMD EPYC).", "HSE06 band edges of a bulk crystal in our DFT code, 2 runs (8 to 14 atoms): 11 s each on 16 vCPUs (AMD EPYC, Intel Xeon).", "r²SCAN+rVV10 relaxation of a slab in our DFT code, 5 runs (80 to 206 atoms): 103 to 967 s each on 16 vCPUs (Intel Xeon).", "r²SCAN+rVV10 single point of a slab in our DFT code, 5 runs (80 to 206 atoms): 64 to 393 s each on 16 vCPUs (Intel Xeon).", "r²SCAN+rVV10 relaxation of the film that starts from the table's slab in our DFT code (126 atoms): 162 s on 16 vCPUs (Intel Xeon).", "r²SCAN+rVV10 single point of the film that starts from the table's slab in our DFT code (126 atoms): 55 s on 16 vCPUs (Intel Xeon).", "HSE06 band edges of AgGaS₂, at listed points and over the zone, in our DFT code (8 atoms): 19 s on 16 vCPUs (Intel Xeon).", "HSE06 band edges of MgAl₂O₄, at listed points and over the zone, in our DFT code (14 atoms): 17 s on 16 vCPUs (AMD EPYC)."]}